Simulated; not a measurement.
{"material": "amorphous As₃₀Ge₁₉S₃₆.₂Se₁₄.₈", "family": "chalcogenide glasses", "design": {"Ge": 19, "As": 30, "Sb": 0, "Si": 0, "Ga": 0, "chalcogens": {"S": 71, "Se": 29}}, "nominal_atomic_percent": {"As": 30, "Ge": 19, "S": 36.21, "Se": 14.79}, "method": "One small cell of this glass, which a learned potential quenched from the melt. r²SCAN-D3 in the DFT code relaxed the atoms without spin, in a cell whose volume the potential had set, and HSE06 was run on the result. A gap lies between a cell's highest filled and lowest empty levels at Γ. The gap without tail states leaves about four orbitals per hundred atoms out of each band. The formation energy is from the elements' crystals, with no correction. The quench is many orders of magnitude faster than any real melt's, and the glass has no hydrogen or pores, so a deposited film may be denser or lighter. This composition may crystallise or unmix when it is really melted. In tests r²SCAN-D3 lowered the potential's resting cells by 20 to 75 meV/atom, so the potential's structures are approximate.", "check_against_measurements": "None of these values has been checked against measurements.", "atoms_in_the_cell": {"As": 24, "Ge": 15, "S": 29, "Se": 12}, "shows_crystalline_order": false, "formation_energy_ev_per_atom": -0.128, "r2scan_gap_ev": 0.691, "r2scan_gap_without_tail_states_ev": 1.769, "hse06_gap_ev": 1.069, "hse06_gap_without_tail_states_ev": 2.288, "relaxation": {"converged": true, "steps": 24, "energy_change_ev": -1.958, "largest_force_left_ev_per_angstrom": 0.039}, "structure_from_the_learned_potential": {"cubic_cell_side_angstrom": 13.167, "positions_angstrom": {"As": [[11.182, 1.083, 9.064], [9.874, 7.357, 12.318], [5.753, 6.144, 1.846], [1.645, 9.984, 5.128], [5.912, 4.048, 5.244], [6.392, 2.906, 3.009], [7.547, 6.009, 5.214], [0.93, 10.609, 0.081], [7.243, 9.825, 4.392], [5.649, 12.386, 6.247], [5.941, 7.942, 5.401], [0.78, 3.096, 2.75], [5.817, 1.703, 8.205], [9.348, 4.067, 9.565], [4.384, 12.863, 9.556], [11.506, 12.66, 7.085], [4.493, 11.022, 7.893], [3.319, 0.862, 3.332], [1.821, 12.342, 11.573], [5.378, 11.715, 12.793], [5.417, 12.732, 2.693], [12.347, 9.87, 5.813], [0.652, 3.927, 0.331], [4.999, 10.945, 4.329]], "Ge": [[7.853, 11.275, 6.297], [11.989, 9.778, 12.242], [11.867, 13.055, 12.8], [10.983, 4.789, 2.079], [2.117, 6.367, 2.226], [9.315, 2.765, 12.875], [3.622, 6.067, 9.114], [6.387, 8.279, 12.819], [6.821, 8.036, 7.665], [1.78, 0.661, 6.78], [11.853, 8.142, 2.618], [7.714, 2.195, 9.823], [3.83, 3.151, 8.494], [2.199, 11.408, 7.099], [0.98, 8.208, 7.868]], "S": [[1.915, 1.958, 8.636], [2.481, 8.158, 6.189], [4.051, 7.408, 2.672], [8.956, 4.375, 1.25], [4.18, 2.76, 2.448], [2.426, 5.281, 0.31], [0.432, 0.979, 11.879], [11.73, 2.974, 3.135], [12.304, 5.603, 0.487], [11.182, 9.84, 3.905], [6.148, 12.095, 10.659], [7.992, 6.139, 7.438], [10.103, 0.868, 0.623], [4.578, 9.622, 12.554], [12.893, 12.003, 1.357], [3.442, 12.991, 13.03], [5.519, 6.222, 12.751], [11.099, 11.586, 11.288], [3.658, 4.967, 7.151], [10.727, 3.469, 11.291], [10.795, 6.434, 3.572], [7.17, 2.745, 6.548], [12.197, 7.841, 6.794], [10.6, 8.998, 0.776], [4.082, 4.285, 10.406], [12.871, 0.842, 5.841], [3.446, 1.583, 5.504], [6.936, 0.807, 3.763], [0.876, 8.275, 2.218]], "Se": [[0.905, 10.401, 8.83], [7.088, 2.483, 12.078], [8.14, 8.678, 11.274], [1.384, 6.682, 9.604], [5.146, 7.873, 9.377], [10.628, 3.042, 7.812], [11.659, 7.947, 10.804], [1.312, 5.059, 4.007], [9.019, 0.201, 9.695], [8.274, 9.892, 8.156], [7.314, 7.991, 1.809], [9.507, 12.949, 5.776]]}}, "structure_relaxed_by_dft": {"cubic_cell_side_angstrom": 13.167, "positions_angstrom": {"As": [[11.162, 1.557, 9.063], [9.728, 7.522, 12.705], [5.305, 6.146, 1.587], [1.881, 10.117, 5.15], [6.029, 3.385, 4.929], [5.933, 2.695, 2.499], [7.742, 5.148, 4.991], [1.012, 10.73, 0.141], [7.595, 9.909, 4.153], [5.937, 12.27, 6.267], [6.307, 7.976, 4.955], [0.542, 3.153, 3.37], [6.009, 1.636, 8.175], [9.086, 4.42, 9.568], [4.699, 0.027, 9.594], [11.507, 12.83, 7.444], [4.719, 11.201, 8.078], [3.001, 0.553, 3.411], [1.851, 12.247, 11.419], [5.412, 11.795, 12.765], [4.978, 12.445, 2.686], [12.54, 10.053, 5.969], [0.482, 3.671, 0.875], [5.262, 10.691, 4.487]], "Ge": [[8.053, 10.989, 6.307], [12.012, 9.891, 12.418], [11.931, 0.023, 12.778], [10.724, 4.785, 2.446], [1.882, 6.424, 2.415], [9.271, 2.968, 12.912], [3.86, 5.973, 8.882], [6.206, 8.321, 12.709], [6.99, 7.746, 7.206], [1.757, 0.568, 6.864], [11.668, 8.259, 2.837], [7.644, 2.39, 9.906], [4.013, 3.064, 8.395], [2.444, 11.401, 7.202], [1.196, 8.153, 7.759]], "S": [[2.018, 1.975, 8.603], [2.636, 8.212, 6.043], [3.76, 7.605, 2.437], [8.763, 4.265, 1.533], [3.693, 2.364, 2.294], [2.152, 5.129, 0.621], [0.489, 0.861, 11.594], [11.496, 3.19, 3.77], [12.116, 5.33, 0.834], [11.237, 10.009, 4.125], [6.382, 12.27, 10.756], [7.683, 5.596, 7.239], [10.587, 1.406, 0.751], [4.506, 9.736, 12.381], [12.966, 12.164, 1.333], [3.47, 12.985, 12.882], [5.185, 6.363, 12.477], [10.868, 11.617, 11.575], [3.913, 4.819, 6.98], [10.481, 3.978, 11.357], [10.363, 6.668, 3.638], [8.176, 2.902, 5.283], [12.376, 7.951, 6.755], [10.528, 9.242, 0.992], [4.132, 4.245, 10.294], [12.88, 0.747, 5.95], [3.288, 1.45, 5.489], [6.685, 0.637, 3.123], [0.64, 8.323, 2.298]], "Se": [[1.134, 10.268, 8.865], [7.065, 2.501, 12.246], [8.145, 8.79, 11.421], [1.579, 6.515, 9.384], [5.325, 7.816, 9.046], [10.49, 3.505, 7.863], [11.556, 7.938, 11.154], [1.338, 5.187, 4.327], [9.088, 0.508, 9.689], [8.57, 9.406, 7.998], [6.996, 7.88, 1.752], [9.675, 12.76, 5.889]]}}, "run_times": ["a learned potential's quench at 0.5 K/ps in LAMMPS, 4 melts to a run, 4 runs (399 to 400 atoms): 4,673 to 6,244 s each on 4 vCPUs (AMD EPYC, Intel Xeon).", "a learned potential's quench of 6 small cells in LAMMPS (80 atoms): 325 s on 4 vCPUs (AMD EPYC).", "r²SCAN-D3 relaxation, 6 runs (79 to 81 atoms): 77 to 177 s each on 16 vCPUs (AMD EPYC, Intel Xeon).", "r²SCAN-D3 single point, 6 runs (79 to 81 atoms): 8 to 22 s each on 16 vCPUs (AMD EPYC, Intel Xeon).", "HSE06 single point, 6 runs (79 to 81 atoms): 23 to 53 s each on 16 vCPUs (AMD EPYC, Intel Xeon)."]}